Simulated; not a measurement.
{"property": "nucleation of a metal on a surface: a small cluster, flat against heaped", "metal": "Fe", "atoms": 2, "substrate": "bare wurtzite ZnO(10-10)", "series": ["Fe clusters on bare wurtzite ZnO(10-10), by the number of atoms", "Clusters of 2 atoms on bare wurtzite ZnO(10-10), by the metal", "Clusters of 2 Fe atoms, by the substrate"], "slab": "The slab was cut from the bulk crystal, with 4 bilayers, of which the lowest 2 are held. Its back is bare and relaxed. Its cell has 128 atoms.", "method": "Plane-wave PAW DFT, with a dipole correction, a 2×2 k-mesh shifted off Γ and 0.03 eV of Gaussian smearing, from which the energies are extrapolated to none. r²SCAN+rVV10 (cutoff 570 eV) chose the structures. PBEsol (510 eV) and rev-vdW-DF2 (510 eV) relaxed those again wherever they give a value, with no wider search. All are on r²SCAN+rVV10's lattice. HSE06+D3(BJ) (510 eV) gives single points on r²SCAN+rVV10's structures. In the DFT code each final energy had a search for lower electronic states with collinear spins, which doesn't try every magnetic order. There is no spin–orbit, zero-point or thermal term, and no vibrations were calculated. The free atom is in each method's lowest state, which needn't be the real atom's.", "search": "The learned potentials PET-MAD-S v1.6.0 and PET-OMat-S v1.0.0 (with D3) and a third one relaxed 350 random, grown and altered starts, and any that split or came within 4.3 Å of its periodic image was dropped. r²SCAN+rVV10 at 450 eV on a 1×1 k-mesh shifted off Γ began to relax 12 of their low structures, and went on with 5, of which 2 had the full settings. A potential also chose some of the relaxations' steps, but every structure here ends on DFT's own forces (at most 0.06 eV/Å, or 0.08 in the other relaxed methods). In PBEsol and rev-vdW-DF2 the lone adatom is a lower one, at another site or spin than the one that is printed, from a separate search for its diffusion in the same cell. The clusters had no such search, so that is left out of the agreement on the binding's sign.", "definitions": "A cluster is heaped if an atom sits on top of others, or stands over 1.2 Å above one and clearly further from the slab, so an upright one counts. Any other is called flat, and can be tilted, puckered or even three-dimensional. Either may be a saddle. One under which a bond of the slab has parted counts apart, as reacted. Reactions, alloying and defects weren't searched for. But for their difference, the energies are of the lower of flat and heaped, and a positive binding is a gain.", "known_errors": "This method missed our own marks against measurements. In r²SCAN+rVV10, dimers' binding on metals had a median error of 47% (0.09 eV; always guessing the measured median gives 34%), too strong in 6 of 14, with the right sign in 10 of 11 changes over 0.1 eV. Lone atoms' binding, nearly all on metals, had a median error of 26% (0.53 eV; always guessing the measured median gives 15%), too strong in 21 of 26, with the right sign in 48 of 62 changes over 0.1 eV. Whether the flat cluster of six is the lower gave the observed wetting in 50 of 59 pairs, and wrongly said 'wets' in 9 and 'does not wet' in 0, while guessing that metals alone are wetted gets 50. No nitride, silica or passivated face was among these. A search of twice the effort from another seed, on 25 random pairs of this sort, ended over 0.1 eV lower for 8 of 129 structures and as much higher for 1 (by at most 1.2 eV, or 11% of that one's binding against free atoms). It found 6 forms that the first hadn't, and missed 3. With a denser mesh (and a metal one layer thicker) or a wider sheet, the binding per atom of 12 clusters of four against free atoms moved by at most 0.09 eV (2%). Heaped less flat moved by at most 0.11 eV (10% of its mean size), but for one case whose new search missed the lowest heap, by 2.0 eV.", "doubts": ["Some of these results are doubtful; see the notes after them."], "energies_eV": {"binding per atom, against lone adatoms": {"r²SCAN+rVV10": 0.27, "PBEsol": 0.24, "rev-vdW-DF2": 0.22, "HSE06+D3(BJ)": 0.04}, "binding of the last atom, against a lone adatom": {"r²SCAN+rVV10": 0.54, "PBEsol": 0.48, "rev-vdW-DF2": 0.43, "HSE06+D3(BJ)": 0.09}, "energy per atom over the bulk metal": {"r²SCAN+rVV10": 1.99, "PBEsol": 2.4, "rev-vdW-DF2": 2.19}, "binding per atom, against free atoms": {"r²SCAN+rVV10": 2.9, "PBEsol": 3.26, "rev-vdW-DF2": 2.85, "HSE06+D3(BJ)": 2.3}}, "agreement_on_the_sign": {"binding per atom, against lone adatoms": "too close to tell, as a value is within 0.04 eV of zero"}, "forms_not_found": {"heaped": "Of the heaped structures that r²SCAN+rVV10 followed, 1 became flat."}, "reacted_over_the_lowest_intact_in_r²SCAN+rVV10_eV": -0.57, "structures_in_r²SCAN+rVV10": {"surface_cell_ang": [[12.9, 0.0], [0.0, 10.39]], "flat": {"shape": "a line", "raised_atoms": 0, "distances_between_neighbours_ang": [2.84], "each_atom's_nearest_in_the_slab_ang": ["O 2.17, O 2.25, O 2.46", "O 1.99, O 1.99"], "heights_over_the_clean_slab's_highest_atom_but_H_ang": [1.07, 1.27], "largest_move_of_a_slab_atom_but_H_ang": 0.43, "bader_charge_e": 1.39, "atoms'_Hirshfeld_moments_muB": [3.3, 3.4], "moment_of_the_cell_muB": 6.0, "highest_filled_and_lowest_empty_level_on_the_mesh_from_the_vacuum_eV": [-3.77, -3.68], "binding_within_the_cluster_lifted_off_and_frozen_eV": 1.31, "binding_of_that_frozen_cluster_to_the_slab_eV": 4.49, "distance_to_its_periodic_image_ang": 7.6, "atoms_from_its_middle_ang": ["Fe 0.02 -1.42 -0.10", "Fe -0.02 1.42 0.10"], "nearest_slab_atoms_ang": ["O 1.44 2.17 -1.03", "O -1.48 2.16 -1.03", "O 1.42 -2.76 -1.07", "O -1.49 -2.77 -1.08", "Zn -1.62 0.15 -1.24", "Zn 1.58 0.17 -1.28", "O -0.03 -0.44 -2.36", "Zn -0.05 -2.38 -2.42", "Zn -0.03 2.92 -2.16"]}, "reacted": {"shape": "a line", "distances_between_neighbours_ang": [3.28], "each_atom's_nearest_in_the_slab_ang": ["O 1.79, O 1.88", "O 1.79, O 1.88"], "heights_over_the_clean_slab's_highest_atom_but_H_ang": [1.32, 1.32], "slab_bonds_parted": {"O–Zn": 2}, "largest_move_of_a_slab_atom_but_H_ang": 2.11, "bader_charge_e": 1.61, "atoms'_Hirshfeld_moments_muB": [2.9, -2.9], "moment_of_the_cell_muB": 0.0, "highest_filled_and_lowest_empty_level_on_the_mesh_from_the_vacuum_eV": [-4.63, -4.19], "distance_to_its_periodic_image_ang": 9.6, "atoms_from_its_middle_ang": ["Fe -1.64 0.00 0.00", "Fe 1.64 0.00 0.00"], "nearest_slab_atoms_ang": ["O 0.00 -0.37 0.63", "O -3.01 0.45 -1.21", "O 3.01 0.45 -1.21", "Zn 1.29 1.00 -2.33", "Zn -1.29 1.00 -2.33", "Zn -3.12 -1.53 -1.44", "Zn 3.12 -1.53 -1.44", "Zn 0.00 -1.14 -1.62", "O -1.54 -2.18 -2.34", "O 1.54 -2.18 -2.34"]}}, "states_in_HSE06+D3(BJ)": {"flat": {"moment_of_the_cell_muB": 6.0, "highest_filled_and_lowest_empty_level_on_the_mesh_from_the_vacuum_eV": [-3.31, -3.15]}, "clean slab": {"band_edges_from_the_vacuum_on_a_2x2_mesh_through_Gamma_eV": [-6.7, -4.17]}}, "lone_adatom": {"binding_against_the_free_atom_eV": {"r²SCAN+rVV10": 2.63, "PBEsol": 3.02, "rev-vdW-DF2": 2.63, "HSE06+D3(BJ)": 2.25}, "in_r²SCAN+rVV10": {"each_atom's_nearest_in_the_slab_ang": ["O 1.88"], "heights_over_the_clean_slab's_highest_atom_but_H_ang": [1.52], "largest_move_of_a_slab_atom_but_H_ang": 0.51, "bader_charge_e": 0.46, "atoms'_Hirshfeld_moments_muB": [3.8], "moment_of_the_cell_muB": 4.0, "highest_filled_and_lowest_empty_level_on_the_mesh_from_the_vacuum_eV": [-4.9, -3.94]}}, "free_atom's_unpaired_electrons": {"r²SCAN+rVV10": 4.0, "PBEsol": 4.0, "rev-vdW-DF2": 4.0, "HSE06+D3(BJ)": 4.0}, "bulk_metal_cohesive_energy_eV": {"r²SCAN+rVV10": 4.88, "PBEsol": 5.66, "rev-vdW-DF2": 5.03}, "clean_slab_in_r²SCAN+rVV10": {"band_edges_from_the_vacuum_on_a_2x2_mesh_through_Gamma_eV": [-5.91, -4.65]}, "notes_on_the_results": {"doubts": ["The lone adatom is only metastable. A separate search found one that stretches or opens a bond of the surface, and is more strongly bound by 0.80 eV in r²SCAN+rVV10 (23% of its binding).", "With 2 Fe a reacted structure lies lower in r²SCAN+rVV10, so the intact ones that the energies use are only metastable.", "The program questioned the state or energy of the flat cluster in HSE06+D3(BJ) (gap_may_close)."]}, "run_times": ["relaxations with a learned potential, and not DFT, 5 runs (129 to 130 atoms): 1 to 9 s each on one shared H100.", "search for a cluster's structures on the learned potential PET-MAD-S v1.6.0, 2 runs (129 to 130 atoms): 340 to 639 s each on 8 vCPUs (AMD EPYC).", "search for a cluster's structures on the learned potential PET-OMat-S v1.0.0, 2 runs (129 to 130 atoms): 218 to 527 s each on 8 vCPUs (AMD EPYC).", "r²SCAN+rVV10 points of a first look at a cluster, in the DFT code, 9 runs (129 to 130 atoms): 13 to 34 s each on one H100.", "r²SCAN+rVV10 points of a first look at a cluster (first steps chosen on PET-MAD-S v1.6.0, corrected to them), in the DFT code, 4 runs (129 to 130 atoms): 23 to 27 s each on one H100.", "r²SCAN+rVV10 points of a first look at a cluster (first steps chosen on PET-OMat-S v1.0.0, corrected to them), in the DFT code, 7 runs (129 to 130 atoms): 22 to 38 s each on one H100.", "r²SCAN+rVV10 points that relax a cluster, in the DFT code, 4 runs (129 to 130 atoms): 10 to 38 s each on one H100.", "r²SCAN+rVV10 points that relax a cluster (first steps chosen on PET-MAD-S v1.6.0, corrected to them), in the DFT code, 3 runs (129 to 130 atoms): 24 to 43 s each on one H100.", "r²SCAN+rVV10 points that relax a cluster, with the search for lower states, in the DFT code, 2 runs (129 to 130 atoms): 45 to 52 s each on one H100.", "r²SCAN+rVV10 points that relax a cluster, with the search for lower states (first steps chosen on PET-MAD-S v1.6.0, corrected to them), in the DFT code (130 atoms): 187 s on one H100.", "PBEsol points that relax a cluster, with the search for lower states, in the DFT code (130 atoms): 57 s on one H100.", "rev-vdW-DF2 points that relax a cluster, with the search for lower states, in the DFT code (130 atoms): 62 s on one H100.", "HSE06+D3(BJ) single point of a cluster on its slab, with the search for lower states, in the DFT code, 2 runs (129 to 130 atoms): 172 to 192 s each on one H100.", "r²SCAN+rVV10 single points of a cluster lifted off its slab, with the search for lower states, in the DFT code (2 atoms): 25 s on one H100.", "r²SCAN+rVV10 relaxation of a clean slab (128 atoms): 218 s on 16 vCPUs (AMD EPYC).", "test of whether clusters break a slab's bonds, on the learned potential PET-MAD-S v1.6.0 (132 atoms): 195 s on 4 vCPUs (AMD EPYC).", "test of whether clusters break a slab's bonds, on the learned potential PET-OMat-S v1.0.0 (132 atoms): 140 s on 4 vCPUs (AMD EPYC).", "drawing of a cluster's random starts, 14 runs (129 to 134 atoms): 3 to 5 s each on 4 vCPUs (AMD EPYC).", "r²SCAN+rVV10 points that relax a cluster (first steps chosen on PET-OMat-S v1.0.0, corrected to them), in the DFT code, 2 runs (129 atoms): 16 to 33 s each on one H100.", "r²SCAN+rVV10 points that relax a cluster, with the search for lower states (first steps chosen on PET-OMat-S v1.0.0, corrected to them), in the DFT code (129 atoms): 33 s on one H100.", "PBEsol relaxation of a clean slab, 2 runs (128 atoms): 20 to 244 s each on 16 vCPUs (AMD EPYC).", "PBEsol points that relax a cluster, with the search for lower states (first steps chosen on PET-OMat-S v1.0.0, corrected to them), in the DFT code (129 atoms): 37 s on one H100.", "rev-vdW-DF2 relaxation of a clean slab, 2 runs (128 atoms): 34 to 273 s each on 16 vCPUs (AMD EPYC).", "rev-vdW-DF2 points that relax a cluster, with the search for lower states (first steps chosen on PET-OMat-S v1.0.0, corrected to them), in the DFT code (129 atoms): 42 s on one H100.", "r²SCAN+rVV10 single point of a clean slab, with the search for lower states, in the DFT code (128 atoms): 152 s on 16 vCPUs (AMD EPYC).", "r²SCAN+rVV10 states of a free atom in the DFT code (1 atoms): 213 s on 8 vCPUs (AMD EPYC).", "r²SCAN+rVV10 relaxation of a bulk metal in the DFT code (1 atoms): 12 s on 8 vCPUs (AMD EPYC).", "r²SCAN+rVV10 single point of a clean slab, for its band edges, in the DFT code (128 atoms): 11 s on one H200.", "PBEsol single point of a clean slab, with the search for lower states, in the DFT code (128 atoms): 90 s on 16 vCPUs (AMD EPYC).", "PBEsol states of a free atom in the DFT code (1 atoms): 42 s on 8 vCPUs (AMD EPYC).", "PBEsol relaxation of a bulk metal in the DFT code (1 atoms): 9 s on 8 vCPUs (AMD EPYC).", "rev-vdW-DF2 single point of a clean slab, with the search for lower states, in the DFT code (128 atoms): 140 s on 16 vCPUs (AMD EPYC).", "rev-vdW-DF2 states of a free atom in the DFT code (1 atoms): 270 s on 8 vCPUs (AMD EPYC).", "rev-vdW-DF2 relaxation of a bulk metal in the DFT code (1 atoms): 11 s on 8 vCPUs (AMD EPYC).", "HSE06+D3(BJ) single point of a clean slab, with the search for lower states, in the DFT code (128 atoms): 55 s on one H200.", "HSE06+D3(BJ) states of a free atom in the DFT code (1 atoms): 283 s on 8 vCPUs (Intel Xeon).", "HSE06+D3(BJ) single point of a clean slab, for its band edges, in the DFT code (128 atoms): 12 s on one H200."]}